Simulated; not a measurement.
{"material": "R-3m Bi₂Se₃(0001) on P4₂/mbc PdSe(110)", "family": "junctions of semiconductors and insulators", "design": {"substrate": "PdSe", "film": "Bi2Se3", "fit": 1}, "method": "One abrupt interface between two stoichiometric slabs in vacuum, at 0 K, with the film strained to the substrate. Indices are on the axes of each space group's standard setting. Each crystal was relaxed beforehand in r²SCAN+rVV10 in VASP. The learned potential PET-MAD ranked its faces and endings, and with D3 chose the arrangement, and but for magnetic metals and some other magnets set the film's thinning and inner displacements and each slab's far face, which DFT holds as they are. r²SCAN+rVV10 in our DFT code (PAW, 480 eV, dipole correction) relaxed up to 6 Å on each side of the interface, and the same atoms of each slab alone, for up to three pairs of endings. The values are those of the pair with the highest work of separation less the cost of its two cuts, which is the potential's less what the bare slabs gain in DFT. Band edges are those of the unstrained bulk crystals in HSE06, plus any spin–orbit shift, lined up by the atoms' potentials in each slab's middle, and followed to the interface along any field there. The spin–orbit shifts of Bi₂Se₃ are HSE06's own, on that build. They're how far the whole zone's edges move, against the mean potential, when the coupling is turned on. The spin–orbit shifts of PdSe are from r²SCAN in VASP.", "check_against_measurements": {"summary": "The valence offsets were compared with published measurements on 103 pairs, whatever face was measured, and the conduction offsets on 40, many of them derived from measured gaps. They were 0.91 and 0.93 eV off (root mean square). Half of the valence offsets were within 0.38 eV, but 19 missed by over 1 eV, and the worst by 3.9 eV. Sorted afterwards, those with a face that is said to be made neutral by a partly filled plane, or with a warning of a field, did no better than predicting no change, and those with a gap of over 6 eV were about 1.2 eV off. The work and the dipole are unchecked. About a fifth of the library was added after this comparison: most of its magnets, ordered alloys and semimetals, every crystal of over 24 atoms, and those with Pr, Nd or a noble gas.", "properties": {"valence offset": {"bar": "missed, with a mean error in a change of 0.92 eV, against a bar of 0.35 and 1.76 for predicting no change", "least_change_taken_as_resolved": "0.95 eV"}, "conduction offset": {"bar": "missed, with a mean error in a change of 0.70 eV, against a bar of 0.35 and 1.42 for predicting no change", "least_change_taken_as_resolved": "0.95 eV"}}}, "known_limit": "Our DFT code often warns that a k-mesh, which is shifted off Γ, lacks the crystal's symmetry. For 107 bulk crystals with that warning, the HSE06 gaps were within 0.1 eV of VASP's. Its effect on the slabs is untested.", "warnings": ["Only those faces of PdSe that have small cells were tried, so it may have one of lower energy.", "Nothing tests how far the two crystals would react in time, or whether this interface could be grown. Other faces, endings or oxygen contents can give very different values."], "caution": "Some of these results are doubtful; see the notes after them.", "substrate": {"formula": "PdSe", "space_group": "P4_2/mbc", "lattice_lengths_A": [11.649, 11.649, 7.026], "face": "(110)", "cells_in_the_ending": 1, "outer_planes_before_relaxing": "Se₄, Pd₂ at 1.3 Å, Pd₂ at 1.6 Å, Pd₂ at 2.0 Å", "on_the_relaxed_bare_face": "each element's outermost atom lies at a depth of 0.0 Å for Se and 0.4 Å for Pd", "hse06_gap_eV": 0.89, "r2scan_rvv10_gap_without_spin_orbit_coupling_eV": 0.36, "spin_orbit_coupling_included": true, "bare_ionisation_energy_eV": 6.3, "bare_electron_affinity_eV": 5.41}, "film": {"formula": "Bi2Se3", "space_group": "R-3m", "lattice_lengths_A": [4.148, 4.148, 29.205], "face": "(0001)", "cells_in_the_ending": 1, "outer_planes_before_relaxing": "Se, Bi at 1.6 Å", "on_the_relaxed_bare_face": "each element's outermost atom lies at a depth of 0.0 Å for Se and 1.6 Å for Bi", "note": "The lattice lengths are the unstrained crystal's, and the bare levels the strained film's.", "hse06_gap_eV": null, "r2scan_rvv10_gap_without_spin_orbit_coupling_eV": 0.57, "spin_orbit_coupling_included": true, "bare_ionisation_energy_eV": null, "bare_electron_affinity_eV": null}, "fit": "8 cells of Bi₂Se₃(0001) on 1 of PdSe(110), with [10-10] along [001], in 115.7 Å² and 264 atoms; the film is strained by −0.7% and −2.2% in the plane and +1.6% along its normal", "values": {"valence_offset_eV": null, "conduction_offset_eV": null, "work_of_separation_J_per_m2": 0.18, "shortest_distance_across_A": 3.03, "interface_dipole_eV": -0.16, "alignment": null}, "standard_errors": {}, "definitions": {"valence_offset_eV": "The film's valence edge less the substrate's.", "conduction_offset_eV": "The film's conduction edge less the substrate's.", "work_of_separation_J_per_m2": "The energy to part the interface into two relaxed slabs, with the film still strained.", "shortest_distance_across_A": "The shortest distance between an atom of the substrate and one of the film.", "interface_dipole_eV": "How far joining raises the film's levels against the substrate's, from where a common vacuum level puts them."}, "search": ["the learned potential PET-MAD, with D3's dispersion, relaxed 32 placings, and has a work of separation of 0.18 J/m² for this one", "PdSe ends, before relaxing and in one cell of its face, in Se₄, Pd₂ at 1.3 Å, Pd₂ at 1.6 Å, Pd₂ at 2.0 Å", "Bi₂Se₃ ends, before relaxing and in one cell of its face, in Se, Bi at 1.6 Å"], "other_endings": [], "bonding": "shortest distance across 3.03 Å (Se–Pd, the film's atom first); contacts within 1.17 times their covalent radii and 0.7 Å of both atoms' shortest: Se–Pd 0.9 per nm² at 3.03 Å", "structure": {"cell_A": [[7.026, 0.0, 0.0], [0.0, 16.474, 0.0], [0.0, 0.0, 69.12]], "symbols": "Se Se Se Se Pd Pd Pd Pd Pd Pd Pd Pd Se Se Se Se Se Se Pd Pd Pd Pd Pd Pd Se Se Se Se Pd Pd Se Se Se Se Se Se Pd Pd Pd Pd Pd Pd Pd Pd Se Se Se Se Se Se Se Se Pd Pd Pd Pd Pd Pd Pd Pd Se Se Se Se Se Se Pd Pd Pd Pd Pd Pd Se Se Se Se Pd Pd Se Se Se Se Se Se Pd Pd Pd Pd Pd Pd Pd Pd Se Se Se Se Se Se Se Se Pd Pd Pd Pd Pd Pd Pd Pd Se Se Se Se Se Se Pd Pd Pd Pd Pd Pd Se Se Se Se Pd Pd Se Se Se Se Se Se Pd Pd Pd Pd Pd Pd Pd Pd Se Se Se Se Se Bi Se Bi Se Se Bi Se Bi Se Se Bi Se Bi Se Se Bi Se Bi Se Se Bi Se Bi Se Se Bi Se Bi Se Se Bi Se Bi Se Se Bi Se Bi Se Se Bi Se Bi Se Se Bi Se Bi Se Se Bi Se Bi Se Se Bi Se Bi Se Se Bi Se Bi Se Se Bi Se Bi Se Se Bi Se Bi Se Se Bi Se Bi Se Se Bi Se Bi Se Se Bi Se Bi Se Se Bi Se Bi Se Se Bi Se Bi Se Se Bi Se Bi Se Se Bi Se Bi Se Se Bi Se Bi Se Se Bi Se Bi Se", "substrate_atoms": 144, "positions_from_the_learned_potential_A": [[5.35, 5.36, 6.91], [1.64, 5.36, 6.91], [1.83, 2.92, 6.89], [5.17, 2.92, 6.89], [3.49, 6.33, 8.24], [7.01, 1.94, 8.22], [3.5, 3.44, 8.63], [7.01, 4.82, 8.64], [7.0, 9.51, 9.88], [3.51, 15.45, 10.1], [1.29, 12.09, 9.99], [5.65, 12.08, 9.97], [1.89, 7.66, 9.75], [5.1, 7.66, 9.75], [1.6, 0.62, 9.77], [5.42, 0.61, 9.77], [5.25, 4.12, 10.15], [1.75, 4.12, 10.15], [0.0, 15.51, 10.73], [3.5, 9.2, 10.76], [1.77, 6.02, 11.64], [5.26, 2.23, 11.65], [1.75, 2.23, 11.65], [5.24, 6.02, 11.64], [1.79, 10.62, 11.72], [5.24, 14.0, 11.43], [1.79, 14.01, 11.43], [5.23, 10.61, 11.72], [7.02, 9.28, 12.59], [3.51, 15.28, 12.75], [1.76, 4.12, 13.23], [5.27, 4.12, 13.23], [5.09, 0.55, 13.39], [1.93, 0.55, 13.39], [5.44, 7.68, 13.39], [1.58, 7.68, 13.39], [5.27, 12.36, 13.5], [1.76, 12.36, 13.5], [0.0, 15.78, 14.32], [3.51, 8.94, 14.32], [3.51, 4.85, 14.72], [0.0, 3.38, 14.72], [3.51, 1.44, 15.06], [0.0, 6.8, 15.06], [5.44, 14.11, 15.2], [1.58, 14.11, 15.2], [1.93, 10.6, 15.2], [5.09, 10.6, 15.2], [1.58, 2.36, 16.31], [5.44, 2.36, 16.31], [5.09, 5.87, 16.31], [1.93, 5.87, 16.31], [3.51, 15.03, 16.46], [0.0, 9.68, 16.46], [3.51, 11.62, 16.8], [0.0, 13.09, 16.8], [0.0, 0.7, 17.2], [3.51, 7.54, 17.2], [1.76, 4.12, 18.02], [5.27, 4.12, 18.02], [1.93, 15.92, 18.12], [5.09, 15.92, 18.12], [1.58, 8.79, 18.12], [5.44, 8.79, 18.12], [5.27, 12.36, 18.29], [1.76, 12.36, 18.29], [0.0, 7.2, 19.14], [3.51, 1.04, 19.14], [1.76, 14.21, 19.88], [5.27, 10.5, 19.88], [1.76, 10.5, 19.88], [5.27, 14.21, 19.88], [1.76, 2.53, 19.88], [5.27, 5.71, 19.88], [1.76, 5.71, 19.88], [5.27, 2.53, 19.88], [0.0, 1.04, 20.61], [3.51, 7.2, 20.61], [1.76, 12.36, 21.47], [5.27, 12.36, 21.47], [5.09, 8.79, 21.63], [1.93, 8.79, 21.63], [5.44, 15.92, 21.63], [1.58, 15.92, 21.63], [5.27, 4.12, 21.73], [1.76, 4.12, 21.73], [0.0, 7.54, 22.55], [3.51, 0.7, 22.55], [3.51, 13.09, 22.96], [0.0, 11.62, 22.96], [3.51, 9.68, 23.3], [0.0, 15.03, 23.3], [5.44, 5.87, 23.44], [1.58, 5.87, 23.44], [1.93, 2.36, 23.44], [5.09, 2.36, 23.44], [1.58, 10.6, 24.55], [5.44, 10.6, 24.55], [5.09, 14.11, 24.55], [1.93, 14.11, 24.55], [3.51, 6.8, 24.69], [0.0, 1.44, 24.69], [3.51, 3.38, 25.03], [0.0, 4.85, 25.03], [0.0, 8.94, 25.44], [3.51, 15.78, 25.44], [1.76, 12.36, 26.25], [5.27, 12.36, 26.25], [1.93, 7.68, 26.36], [5.09, 7.68, 26.36], [1.58, 0.55, 26.36], [5.44, 0.55, 26.36], [5.27, 4.12, 26.52], [1.76, 4.12, 26.52], [0.0, 15.48, 27.26], [3.51, 9.39, 26.92], [1.79, 6.0, 28.14], [5.29, 2.24, 28.09], [1.73, 2.24, 28.09], [5.23, 6.0, 28.13], [1.81, 10.63, 28.27], [5.34, 13.97, 28.17], [1.68, 13.97, 28.17], [5.21, 10.63, 28.28], [0.0, 9.18, 29.08], [3.51, 15.29, 29.1], [1.7, 4.11, 29.69], [5.32, 4.11, 29.69], [5.13, 0.54, 29.84], [1.89, 0.54, 29.84], [5.37, 7.65, 29.96], [1.66, 7.65, 29.97], [3.51, 12.35, 28.75], [7.03, 12.27, 28.73], [7.02, 0.98, 31.36], [3.51, 9.28, 29.65], [3.51, 4.78, 31.18], [7.02, 3.83, 31.63], [3.51, 1.66, 31.3], [7.02, 6.69, 31.56], [1.62, 2.15, 32.74], [5.4, 2.15, 32.74], [5.32, 5.42, 32.72], [1.7, 5.42, 32.72], [1.22, 2.26, 62.23], [5.89, 2.26, 60.65], [0.02, 0.2, 58.7], [4.69, 0.2, 56.75], [5.85, 2.26, 55.16], [0.02, 0.2, 52.38], [4.69, 0.2, 50.79], [5.86, 2.26, 48.82], [0.01, 0.2, 46.86], [4.68, 0.2, 45.27], [5.87, 2.26, 42.48], [0.01, 0.2, 40.9], [4.68, 0.18, 38.97], [5.84, 2.24, 37.05], [6.99, 0.2, 35.42], [1.22, 6.38, 62.23], [5.89, 6.38, 60.65], [0.02, 4.32, 58.7], [4.69, 4.32, 56.75], [5.85, 6.38, 55.16], [0.02, 4.32, 52.38], [4.69, 4.32, 50.79], [5.86, 6.38, 48.82], [0.01, 4.32, 46.86], [4.68, 4.32, 45.27], [5.87, 6.38, 42.48], [0.01, 4.32, 40.9], [4.7, 4.32, 38.98], [5.84, 6.38, 37.01], [7.01, 4.29, 35.5], [4.73, 4.32, 62.23], [2.38, 4.32, 60.65], [3.53, 2.26, 58.7], [1.18, 2.26, 56.75], [2.34, 4.32, 55.16], [3.53, 2.26, 52.38], [1.18, 2.26, 50.79], [2.35, 4.32, 48.82], [3.52, 2.26, 46.86], [1.17, 2.26, 45.27], [2.36, 4.32, 42.48], [3.52, 2.26, 40.9], [1.18, 2.25, 38.97], [2.32, 4.33, 37.05], [3.49, 2.28, 35.49], [1.22, 10.5, 62.23], [5.89, 10.5, 60.65], [0.02, 8.44, 58.7], [4.69, 8.44, 56.75], [5.85, 10.49, 55.16], [0.02, 8.44, 52.38], [4.69, 8.44, 50.79], [5.86, 10.49, 48.82], [0.01, 8.44, 46.86], [4.68, 8.44, 45.27], [5.87, 10.5, 42.48], [0.01, 8.44, 40.9], [4.68, 8.45, 38.95], [5.83, 10.49, 36.96], [6.99, 8.4, 35.38], [4.73, 8.44, 62.23], [2.38, 8.44, 60.65], [3.53, 6.38, 58.7], [1.18, 6.38, 56.75], [2.34, 8.44, 55.16], [3.53, 6.38, 52.38], [1.18, 6.38, 50.79], [2.35, 8.43, 48.82], [3.52, 6.38, 46.86], [1.17, 6.38, 45.27], [2.36, 8.44, 42.48], [3.52, 6.38, 40.9], [1.17, 6.39, 38.96], [2.31, 8.45, 36.97], [3.49, 6.38, 35.44], [1.22, 14.62, 62.23], [5.89, 14.62, 60.65], [0.02, 12.56, 58.7], [4.69, 12.55, 56.75], [5.85, 14.61, 55.16], [0.02, 12.55, 52.38], [4.69, 12.55, 50.79], [5.86, 14.61, 48.82], [0.01, 12.55, 46.86], [4.68, 12.55, 45.27], [5.87, 14.61, 42.48], [0.01, 12.55, 40.9], [4.68, 12.54, 38.94], [5.83, 14.61, 36.97], [6.99, 12.56, 35.39], [4.73, 12.56, 62.23], [2.38, 12.56, 60.65], [3.53, 10.5, 58.7], [1.18, 10.49, 56.75], [2.34, 12.55, 55.16], [3.53, 10.5, 52.38], [1.18, 10.5, 50.79], [2.35, 12.55, 48.82], [3.52, 10.49, 46.86], [1.17, 10.49, 45.27], [2.36, 12.55, 42.48], [3.52, 10.5, 40.9], [1.16, 10.5, 38.93], [2.32, 12.56, 36.96], [3.48, 10.49, 35.39], [4.73, 0.21, 62.23], [2.38, 0.2, 60.65], [3.53, 14.62, 58.7], [1.18, 14.61, 56.75], [2.34, 0.2, 55.16], [3.53, 14.61, 52.38], [1.18, 14.61, 50.79], [2.35, 0.2, 48.82], [3.52, 14.61, 46.86], [1.17, 14.61, 45.27], [2.36, 0.2, 42.48], [3.52, 14.61, 40.9], [1.16, 14.6, 38.94], [2.31, 0.18, 37.0], [3.48, 14.63, 35.39]], "relaxed_positions_A": [[5.35, 5.36, 6.91], [1.64, 5.36, 6.91], [1.83, 2.92, 6.89], [5.17, 2.92, 6.89], [3.49, 6.33, 8.24], [7.01, 1.94, 8.22], [3.5, 3.44, 8.63], [7.01, 4.82, 8.64], [7.0, 9.51, 9.88], [3.51, 15.45, 10.1], [1.29, 12.09, 9.99], [5.65, 12.08, 9.97], [1.89, 7.66, 9.75], [5.1, 7.66, 9.75], [1.6, 0.62, 9.77], [5.42, 0.61, 9.77], [5.25, 4.12, 10.15], [1.75, 4.12, 10.15], [0.0, 15.51, 10.73], [3.5, 9.2, 10.76], [1.77, 6.02, 11.64], [5.26, 2.23, 11.65], [1.75, 2.23, 11.65], [5.24, 6.02, 11.64], [1.79, 10.62, 11.72], [5.24, 14.0, 11.43], [1.79, 14.01, 11.43], [5.23, 10.61, 11.72], [7.02, 9.28, 12.59], [3.51, 15.28, 12.75], [1.76, 4.12, 13.23], [5.27, 4.12, 13.23], [5.09, 0.55, 13.39], [1.93, 0.55, 13.39], [5.44, 7.68, 13.39], [1.58, 7.68, 13.39], [5.27, 12.36, 13.5], [1.76, 12.36, 13.5], [0.0, 15.78, 14.32], [3.51, 8.94, 14.32], [3.51, 4.85, 14.72], [0.0, 3.38, 14.72], [3.51, 1.44, 15.06], [0.0, 6.8, 15.06], [5.44, 14.11, 15.2], [1.58, 14.11, 15.2], [1.93, 10.6, 15.2], [5.09, 10.6, 15.2], [1.58, 2.36, 16.31], [5.44, 2.36, 16.31], [5.09, 5.87, 16.31], [1.93, 5.87, 16.31], [3.51, 15.03, 16.46], [0.0, 9.68, 16.46], [3.51, 11.62, 16.8], [0.0, 13.09, 16.8], [0.0, 0.7, 17.2], [3.51, 7.54, 17.2], [1.76, 4.12, 18.02], [5.27, 4.12, 18.02], [1.93, 15.92, 18.12], [5.09, 15.92, 18.12], [1.58, 8.79, 18.12], [5.44, 8.79, 18.12], [5.27, 12.36, 18.29], [1.76, 12.36, 18.29], [0.0, 7.2, 19.14], [3.51, 1.04, 19.14], [1.76, 14.21, 19.88], [5.27, 10.5, 19.88], [1.76, 10.5, 19.88], [5.27, 14.21, 19.88], [1.76, 2.53, 19.88], [5.27, 5.71, 19.88], [1.76, 5.71, 19.88], [5.27, 2.53, 19.88], [0.0, 1.04, 20.61], [3.51, 7.2, 20.61], [1.76, 12.36, 21.47], [5.27, 12.36, 21.47], [5.09, 8.79, 21.63], [1.93, 8.79, 21.63], [5.44, 15.92, 21.63], [1.58, 15.92, 21.63], [5.27, 4.12, 21.73], [1.76, 4.12, 21.73], [0.0, 7.54, 22.55], [3.51, 0.7, 22.55], [3.51, 13.09, 22.96], [0.0, 11.62, 22.96], [3.51, 9.68, 23.3], [0.0, 15.03, 23.3], [5.44, 5.87, 23.44], [1.58, 5.87, 23.44], [1.93, 2.36, 23.44], [5.09, 2.36, 23.44], [1.58, 10.6, 24.55], [5.44, 10.6, 24.55], [5.09, 14.11, 24.55], [1.93, 14.11, 24.55], [3.51, 6.8, 24.69], [0.0, 1.44, 24.69], [3.51, 3.38, 25.03], [0.0, 4.85, 25.03], [0.0, 8.94, 25.44], [3.51, 15.78, 25.44], [1.76, 12.36, 26.25], [5.27, 12.36, 26.25], [1.93, 7.68, 26.36], [5.09, 7.68, 26.36], [1.58, 0.55, 26.36], [5.44, 0.55, 26.36], [5.27, 4.12, 26.52], [1.76, 4.12, 26.52], [-0.0, 15.47, 27.27], [3.51, 9.39, 26.93], [1.91, 5.98, 28.13], [5.27, 2.27, 28.1], [1.75, 2.27, 28.09], [5.11, 5.98, 28.13], [1.76, 10.57, 28.3], [5.3, 13.97, 28.18], [1.72, 13.97, 28.18], [5.26, 10.57, 28.3], [-0.0, 9.07, 29.2], [3.5, 15.36, 29.19], [1.61, 4.12, 29.67], [5.39, 4.12, 29.67], [5.13, 0.61, 29.87], [1.87, 0.6, 29.87], [5.32, 7.57, 30.01], [1.7, 7.57, 30.02], [3.51, 12.27, 28.68], [7.02, 12.31, 28.66], [7.01, 0.85, 31.47], [3.51, 9.29, 29.72], [3.5, 4.47, 31.21], [7.0, 3.65, 32.67], [3.49, 1.64, 31.41], [7.01, 6.5, 31.55], [1.62, 1.81, 32.96], [5.36, 1.81, 32.95], [5.23, 5.38, 32.72], [1.76, 5.36, 32.72], [1.25, 2.28, 62.39], [5.92, 2.28, 60.82], [0.06, 0.22, 58.86], [4.72, 0.21, 56.91], [5.88, 2.27, 55.32], [0.05, 0.21, 52.54], [4.73, 0.21, 50.95], [5.9, 2.27, 48.98], [0.04, 0.21, 47.02], [4.71, 0.21, 45.43], [5.91, 2.27, 42.65], [0.04, 0.21, 41.06], [4.7, 0.2, 39.11], [5.86, 2.26, 37.19], [7.01, 0.2, 35.58], [1.25, 6.4, 62.39], [5.92, 6.4, 60.82], [0.06, 4.33, 58.86], [4.72, 4.33, 56.91], [5.88, 6.39, 55.32], [0.05, 4.33, 52.54], [4.73, 4.33, 50.95], [5.9, 6.39, 48.98], [0.04, 4.33, 47.02], [4.71, 4.33, 45.43], [5.91, 6.39, 42.65], [0.04, 4.33, 41.06], [4.71, 4.33, 39.12], [5.84, 6.41, 37.16], [7.02, 4.33, 35.62], [4.76, 4.34, 62.39], [2.41, 4.34, 60.82], [3.57, 2.28, 58.86], [1.21, 2.27, 56.91], [2.37, 4.33, 55.32], [3.57, 2.27, 52.54], [1.22, 2.27, 50.95], [2.38, 4.33, 48.98], [3.55, 2.27, 47.02], [1.2, 2.27, 45.43], [2.4, 4.33, 42.65], [3.56, 2.27, 41.06], [1.2, 2.26, 39.12], [2.33, 4.36, 37.2], [3.51, 2.31, 35.62], [1.25, 10.52, 62.39], [5.92, 10.52, 60.82], [0.06, 8.45, 58.86], [4.72, 8.45, 56.91], [5.88, 10.51, 55.32], [0.05, 8.45, 52.54], [4.73, 8.45, 50.95], [5.9, 10.51, 48.98], [0.04, 8.45, 47.02], [4.71, 8.45, 45.43], [5.91, 10.51, 42.65], [0.04, 8.45, 41.06], [4.69, 8.47, 39.1], [5.85, 10.5, 37.11], [7.01, 8.43, 35.52], [4.76, 8.46, 62.39], [2.41, 8.46, 60.82], [3.57, 6.39, 58.86], [1.21, 6.39, 56.91], [2.37, 8.45, 55.32], [3.57, 6.39, 52.54], [1.22, 6.39, 50.95], [2.38, 8.45, 48.98], [3.55, 6.39, 47.02], [1.2, 6.39, 45.43], [2.4, 8.45, 42.65], [3.56, 6.39, 41.06], [1.19, 6.42, 39.12], [2.33, 8.46, 37.12], [3.5, 6.38, 35.58], [1.25, 14.64, 62.39], [5.92, 14.63, 60.82], [0.06, 12.57, 58.86], [4.72, 12.57, 56.91], [5.88, 14.63, 55.32], [0.05, 12.57, 52.54], [4.73, 12.57, 50.95], [5.9, 14.63, 48.98], [0.04, 12.57, 47.02], [4.71, 12.57, 45.43], [5.91, 14.63, 42.65], [0.04, 12.57, 41.06], [4.69, 12.55, 39.09], [5.84, 14.61, 37.14], [7.0, 12.57, 35.53], [4.76, 12.58, 62.39], [2.41, 12.58, 60.82], [3.57, 10.51, 58.86], [1.21, 10.51, 56.91], [2.37, 12.57, 55.32], [3.57, 10.51, 52.54], [1.22, 10.51, 50.95], [2.38, 12.57, 48.98], [3.55, 10.51, 47.02], [1.2, 10.51, 45.43], [2.4, 12.57, 42.65], [3.56, 10.51, 41.06], [1.18, 10.52, 39.08], [2.34, 12.57, 37.11], [3.49, 10.5, 35.53], [4.76, 0.22, 62.39], [2.41, 0.22, 60.82], [3.57, 14.63, 58.86], [1.21, 14.63, 56.91], [2.37, 0.21, 55.32], [3.57, 14.63, 52.54], [1.22, 14.63, 50.95], [2.38, 0.21, 48.98], [3.55, 14.63, 47.02], [1.2, 14.63, 45.43], [2.4, 0.21, 42.65], [3.56, 14.63, 41.06], [1.19, 14.62, 39.08], [2.33, 0.2, 37.14], [3.5, 14.64, 35.53]], "largest_force_eV_per_A": 0.048}, "notes_on_the_results": {"warnings": ["Alone, the slab of PdSe has states deep in its gap, as a face that isn't fully reconstructed does. Its bare levels, the dipole and the work may therefore be far from a real surface's, and so may the line-up where the crystals hardly bond.", "Over the whole zone, and with spin–orbit coupling, HSE06 leaves Bi₂Se₃ next to no gap, so it has no band edges to line up.", "The joined cell has next to no gap in r²SCAN, so the offsets depend on how the states there are filled.", "The joined cell has rearranged, moving an atom of Pd in PdSe by 2.2 Å, and another search could end elsewhere.", "Alone, the slab of PdSe has rearranged, moving an atom of Pd by 2.2 Å, much as in the joined cell. Its bare levels are that slab's, and the work is measured against it."], "why_null": "Values of hse06_gap_eV, bare_ionisation_energy_eV, bare_electron_affinity_eV, valence_offset_eV, conduction_offset_eV and alignment that aren't known to be sound are left out."}, "run_times": ["structure search with the learned potential PET-MAD and D3 (264 atoms): 631 s on 16 vCPUs (AMD EPYC).", "r²SCAN+rVV10 potentials and edges of a bulk crystal in our DFT code, 2 runs (5 to 48 atoms): 10 to 15 s each on 16 vCPUs (AMD EPYC, Intel Xeon).", "HSE06 band edges of a bulk crystal in our DFT code (48 atoms): 32 s on 60 vCPUs (AMD EPYC).", "HSE06 band edges of a bulk crystal in our DFT code (5 atoms): 9 s on 16 vCPUs (AMD EPYC).", "r²SCAN+rVV10 relaxation of a slab in our DFT code (264 atoms): 1,994 s on 60 vCPUs (Intel Xeon).", "r²SCAN+rVV10 single point of a slab in our DFT code (264 atoms): 768 s on 60 vCPUs (Intel Xeon).", "r²SCAN+rVV10 relaxation of a slab in our DFT code, 2 runs (120 to 144 atoms): 121 to 1,325 s each on 16 vCPUs (AMD EPYC, Intel Xeon).", "r²SCAN+rVV10 single point of a slab in our DFT code, 2 runs (120 to 144 atoms): 247 to 476 s each on 16 vCPUs (Intel Xeon).", "r²SCAN+rVV10 relaxation of a slab in our DFT code, with no result as it stopped with an error, 2 runs: 555 to 826 s each on 16 vCPUs (AMD EPYC, Intel Xeon).", "HSE06 band edges of PdSe, at listed points and over the zone, in our DFT code (48 atoms): 74 s on 16 vCPUs (AMD EPYC).", "HSE06 band edges of Bi₂Se₃, at listed points and over the zone, in our DFT code (5 atoms): 15 s on 16 vCPUs (AMD EPYC).", "HSE06 band edges of Bi₂Se₃ over the zone, without and with spin–orbit coupling, each started from r²SCAN, in our DFT code (5 atoms): 351 s on 16 vCPUs (Intel Xeon)."]}